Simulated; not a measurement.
{"material": "P4₂/nmc HgI₂(001) on R-3c MgCO₃(10-14)", "family": "junctions of semiconductors and insulators", "design": {"substrate": "MgCO3", "film": "HgI2", "fit": 1}, "method": "One abrupt interface between two stoichiometric slabs in vacuum, at 0 K, with the film strained to the substrate. Indices are on the axes of each space group's standard setting. Each crystal was relaxed beforehand in r²SCAN+rVV10 in VASP. The learned potential PET-MAD ranked its faces and endings, and with D3 chose the arrangement, and but for magnetic metals and some other magnets set the film's thinning and inner displacements and each slab's far face, which DFT holds as they are. r²SCAN+rVV10 in our DFT code (PAW, 480 eV, dipole correction) relaxed up to 6 Å on each side of the interface, and the same atoms of each slab alone, for up to three pairs of endings. The values are those of the pair with the highest work of separation less the cost of its two cuts, which is the potential's less what the bare slabs gain in DFT. Band edges are those of the unstrained bulk crystals in HSE06, plus any spin–orbit shift from r²SCAN in VASP, lined up by the atoms' potentials in each slab's middle, and followed to the interface along any field there.", "check_against_measurements": {"summary": "The valence offsets were compared with published measurements on 103 pairs, whatever face was measured, and the conduction offsets on 40, many of them derived from measured gaps. They were 0.91 and 0.93 eV off (root mean square). Half of the valence offsets were within 0.38 eV, but 19 missed by over 1 eV, and the worst by 3.9 eV. Sorted afterwards, those with a face that is said to be made neutral by a partly filled plane, or with a warning of a field, did no better than predicting no change, and those with a gap of over 6 eV were about 1.2 eV off. The work and the dipole are unchecked. About a fifth of the library was added after this comparison: most of its magnets, ordered alloys and semimetals, every crystal of over 24 atoms, and those with Pr, Nd or a noble gas.", "properties": {"valence offset": {"bar": "missed, with a mean error in a change of 0.92 eV, against a bar of 0.35 and 1.76 for predicting no change", "least_change_taken_as_resolved": "0.95 eV"}, "conduction offset": {"bar": "missed, with a mean error in a change of 0.70 eV, against a bar of 0.35 and 1.42 for predicting no change", "least_change_taken_as_resolved": "0.95 eV"}}}, "known_limit": "Our DFT code often warns that a k-mesh, which is shifted off Γ, lacks the crystal's symmetry. For 107 bulk crystals with that warning, the HSE06 gaps were within 0.1 eV of VASP's. Its effect on the slabs is untested.", "warnings": ["Nothing tests how far the two crystals would react in time, or whether this interface could be grown. Other faces, endings or oxygen contents can give very different values."], "substrate": {"formula": "MgCO3", "space_group": "R-3c", "lattice_lengths_A": [4.619, 4.619, 14.78], "face": "(10-14)", "cells_in_the_ending": 1, "outer_planes_before_relaxing": "O₂, Mg₂C₂O₂ at 0.8 Å, O₂ at 1.5 Å, O₂ at 2.7 Å", "on_the_relaxed_bare_face": "each element's outermost atom lies at a depth of 0.0 Å for O, 0.7 Å for C and 0.8 Å for Mg", "hse06_gap_eV": 7.15, "r2scan_rvv10_gap_without_spin_orbit_coupling_eV": 5.78, "spin_orbit_coupling_included": false, "bare_ionisation_energy_eV": 8.6, "bare_electron_affinity_eV": 1.45}, "film": {"formula": "HgI2", "space_group": "P4_2/nmc", "lattice_lengths_A": [4.403, 4.403, 12.571], "face": "(001)", "cells_in_the_ending": 1, "outer_planes_before_relaxing": "I, Hg at 1.8 Å", "on_the_relaxed_bare_face": "each element's outermost atom lies at a depth of 0.0 Å for I and 1.7 Å for Hg", "note": "The lattice lengths are the unstrained crystal's, and the bare levels the strained film's.", "hse06_gap_eV": 1.77, "r2scan_rvv10_gap_without_spin_orbit_coupling_eV": 1.47, "spin_orbit_coupling_included": true, "bare_ionisation_energy_eV": 6.21, "bare_electron_affinity_eV": 4.44}, "fit": "5 cells of HgI₂(001) on 3 of MgCO₃(10-14), with [100] along [1-210], in 100.6 Å² and 270 atoms; the film is strained by +4.9% and −1.1% in the plane and −2.5% along its normal", "values": {"valence_offset_eV": 2.03, "conduction_offset_eV": -3.36, "work_of_separation_J_per_m2": 0.25, "shortest_distance_across_A": 3.33, "interface_dipole_eV": -0.36, "alignment": "straddling (type I), with the lower conduction edge in HgI₂ and the higher valence edge in HgI₂"}, "standard_errors": {}, "definitions": {"valence_offset_eV": "The film's valence edge less the substrate's.", "conduction_offset_eV": "The film's conduction edge less the substrate's.", "work_of_separation_J_per_m2": "The energy to part the interface into two relaxed slabs, with the film still strained.", "shortest_distance_across_A": "The shortest distance between an atom of the substrate and one of the film.", "interface_dipole_eV": "How far joining raises the film's levels against the substrate's, from where a common vacuum level puts them."}, "search": ["the learned potential PET-MAD, with D3's dispersion, relaxed 32 placings, and has a work of separation of 0.20 J/m² for this one", "MgCO₃ ends, before relaxing and in one cell of its face, in O₂, Mg₂C₂O₂ at 0.8 Å, O₂ at 1.5 Å, O₂ at 2.7 Å", "HgI₂ ends, before relaxing and in one cell of its face, in I, Hg at 1.8 Å"], "other_endings": [], "bonding": "shortest distance across 3.33 Å (I–Mg, the film's atom first); contacts within 1.17 times their covalent radii and 0.7 Å of both atoms' shortest: none", "structure": {"cell_A": [[4.619, 0.0, 0.0], [0.0, 21.782, 0.0], [0.0, 0.0, 56.0]], "symbols": "O O Mg Mg C C O O O O O O Mg Mg C C O O O O O O Mg Mg C C O O O O O O Mg Mg C C O O O O O O Mg Mg C C O O O O O O Mg Mg C C O O O O O O Mg Mg C C O O O O O O Mg Mg C C O O O O O O Mg Mg C C O O O O O O Mg Mg C C O O O O O O Mg Mg C C O O O O O O Mg Mg C C O O O O O O Mg Mg C C O O O O O O Mg Mg C C O O O O O O Mg Mg C C O O O O O O Mg Mg C C O O O O O O Mg Mg C C O O O O O O Mg Mg C C O O O O O O Mg Mg C C O O O O O O Mg Mg C C O O O O O O Mg Mg C C O O O O I Hg I I Hg I I Hg I I Hg I I Hg I I Hg I I Hg I I Hg I I Hg I I Hg I I Hg I I Hg I I Hg I I Hg I I Hg I I Hg I I Hg I I Hg I I Hg I I Hg I", "substrate_atoms": 210, "positions_from_the_learned_potential_A": [[1.59, 5.14, 6.96], [3.02, 1.51, 6.96], [4.58, 0.52, 7.8], [0.04, 4.15, 7.8], [2.34, 2.32, 7.63], [2.27, 5.95, 7.63], [1.04, 2.32, 7.58], [3.57, 5.95, 7.58], [2.93, 3.18, 8.42], [1.68, 6.81, 8.42], [3.96, 0.83, 9.71], [0.65, 4.46, 9.71], [2.32, 3.46, 10.41], [2.29, 7.09, 10.41], [0.0, 5.28, 10.45], [4.62, 1.65, 10.45], [3.34, 5.28, 10.42], [1.28, 1.65, 10.42], [0.64, 6.1, 11.2], [3.98, 2.47, 11.2], [1.67, 3.76, 12.4], [2.95, 0.13, 12.4], [4.62, 6.4, 13.16], [4.62, 2.77, 13.16], [2.31, 0.95, 13.16], [2.31, 4.58, 13.16], [1.02, 0.95, 13.16], [3.6, 4.58, 13.16], [2.95, 1.77, 13.92], [1.67, 5.4, 13.92], [3.97, 6.7, 15.12], [0.64, 3.07, 15.12], [2.31, 2.08, 15.88], [2.31, 5.71, 15.88], [4.62, 3.89, 15.88], [4.62, 0.26, 15.88], [3.33, 3.89, 15.88], [1.29, 0.26, 15.88], [0.64, 4.71, 16.63], [3.97, 1.08, 16.63], [1.67, 2.38, 17.83], [2.95, 6.01, 17.83], [4.62, 5.01, 18.59], [4.62, 1.38, 18.59], [2.31, 6.83, 18.59], [2.31, 3.2, 18.59], [1.02, 6.83, 18.59], [3.6, 3.2, 18.59], [2.95, 0.39, 19.35], [1.67, 4.02, 19.35], [3.98, 5.3, 20.55], [0.64, 1.68, 20.56], [2.3, 0.69, 21.36], [2.32, 4.32, 21.34], [0.0, 2.5, 21.3], [4.62, 6.13, 21.3], [3.34, 2.5, 21.33], [1.28, 6.13, 21.32], [0.65, 3.32, 22.04], [3.97, 6.96, 22.03], [1.68, 0.98, 23.34], [2.95, 4.62, 23.32], [0.03, 3.64, 23.96], [4.59, 21.78, 24.0], [2.35, 5.48, 24.09], [2.28, 1.85, 24.11], [1.05, 5.48, 24.13], [3.58, 1.83, 24.17], [3.01, 6.3, 24.78], [1.61, 2.68, 24.78], [1.59, 12.4, 6.96], [3.02, 8.77, 6.96], [4.58, 7.78, 7.8], [0.04, 11.41, 7.8], [2.34, 9.58, 7.63], [2.27, 13.21, 7.63], [1.04, 9.58, 7.58], [3.57, 13.21, 7.58], [2.93, 10.44, 8.42], [1.68, 14.07, 8.42], [3.96, 8.09, 9.71], [0.65, 11.72, 9.71], [2.32, 10.72, 10.41], [2.29, 14.35, 10.41], [0.0, 12.54, 10.45], [4.62, 8.91, 10.45], [3.34, 12.54, 10.42], [1.28, 8.91, 10.42], [0.64, 13.36, 11.2], [3.98, 9.73, 11.2], [1.67, 11.02, 12.4], [2.95, 7.39, 12.4], [4.62, 13.66, 13.16], [4.62, 10.03, 13.16], [2.31, 8.21, 13.16], [2.31, 11.84, 13.16], [1.02, 8.21, 13.16], [3.6, 11.84, 13.16], [2.95, 9.03, 13.92], [1.67, 12.66, 13.92], [3.97, 13.96, 15.12], [0.64, 10.33, 15.12], [2.31, 9.34, 15.88], [2.31, 12.97, 15.88], [4.62, 11.15, 15.88], [4.62, 7.52, 15.88], [3.33, 11.15, 15.88], [1.29, 7.52, 15.88], [0.64, 11.97, 16.63], [3.97, 8.34, 16.63], [1.67, 9.64, 17.83], [2.95, 13.27, 17.83], [4.62, 12.28, 18.59], [4.62, 8.64, 18.59], [2.31, 14.09, 18.59], [2.31, 10.46, 18.59], [1.02, 14.09, 18.59], [3.6, 10.46, 18.59], [2.95, 7.65, 19.35], [1.67, 11.28, 19.35], [3.98, 12.58, 20.54], [0.64, 8.94, 20.54], [2.3, 7.95, 21.33], [2.32, 11.59, 21.33], [0.01, 9.76, 21.29], [4.62, 13.39, 21.3], [3.34, 9.76, 21.32], [1.28, 13.39, 21.32], [0.66, 10.58, 22.03], [3.97, 14.21, 22.04], [1.68, 8.24, 23.3], [2.94, 11.86, 23.31], [0.04, 10.89, 23.94], [4.58, 7.26, 23.94], [2.34, 12.71, 24.09], [2.28, 9.1, 24.08], [1.04, 12.7, 24.13], [3.58, 9.09, 24.11], [3.01, 13.52, 24.79], [1.62, 9.92, 24.77], [1.59, 19.66, 6.96], [3.02, 16.03, 6.96], [4.58, 15.04, 7.8], [0.04, 18.67, 7.8], [2.34, 16.84, 7.63], [2.27, 20.47, 7.63], [1.04, 16.84, 7.58], [3.57, 20.47, 7.58], [2.93, 17.7, 8.42], [1.68, 21.33, 8.42], [3.96, 15.35, 9.71], [0.65, 18.98, 9.71], [2.32, 17.98, 10.41], [2.29, 21.61, 10.41], [0.0, 19.8, 10.45], [4.62, 16.17, 10.45], [3.34, 19.81, 10.42], [1.28, 16.17, 10.42], [0.64, 20.62, 11.2], [3.98, 16.99, 11.2], [1.67, 18.28, 12.4], [2.95, 14.65, 12.4], [4.62, 20.92, 13.16], [4.62, 17.29, 13.16], [2.31, 15.47, 13.16], [2.31, 19.1, 13.16], [1.02, 15.47, 13.16], [3.6, 19.1, 13.16], [2.95, 16.29, 13.92], [1.67, 19.92, 13.92], [3.97, 21.22, 15.12], [0.64, 17.59, 15.12], [2.31, 16.6, 15.88], [2.31, 20.23, 15.88], [4.62, 18.41, 15.88], [4.62, 14.78, 15.88], [3.33, 18.41, 15.88], [1.29, 14.78, 15.88], [0.64, 19.23, 16.63], [3.97, 15.6, 16.63], [1.67, 16.9, 17.83], [2.95, 20.53, 17.83], [4.62, 19.54, 18.59], [4.62, 15.91, 18.59], [2.31, 21.35, 18.59], [2.31, 17.72, 18.59], [1.02, 21.35, 18.59], [3.6, 17.72, 18.59], [2.95, 14.91, 19.35], [1.67, 18.54, 19.35], [3.98, 19.83, 20.56], [0.64, 16.2, 20.55], [2.3, 15.22, 21.34], [2.32, 18.85, 21.35], [0.0, 17.02, 21.31], [4.62, 20.65, 21.32], [3.34, 17.02, 21.34], [1.28, 20.65, 21.34], [0.65, 17.84, 22.06], [3.97, 21.47, 22.06], [1.68, 15.48, 23.33], [2.94, 19.11, 23.34], [0.04, 18.14, 23.99], [4.59, 14.51, 23.96], [2.34, 19.97, 24.13], [2.28, 16.33, 24.11], [1.05, 19.96, 24.17], [3.58, 16.32, 24.16], [3.01, 20.79, 24.81], [1.62, 17.15, 24.8], [2.32, 11.41, 49.04], [0.0, 11.39, 47.4], [0.01, 9.21, 45.6], [2.31, 11.38, 42.98], [2.31, 9.21, 41.18], [4.62, 9.21, 39.52], [2.31, 11.39, 36.84], [4.62, 11.39, 35.19], [0.0, 9.21, 33.39], [2.39, 11.47, 30.78], [1.9, 9.26, 29.1], [4.29, 9.24, 27.45], [2.32, 7.05, 49.04], [0.0, 7.03, 47.4], [0.01, 4.85, 45.6], [2.31, 7.03, 42.98], [2.31, 4.85, 41.18], [4.62, 4.85, 39.52], [2.31, 7.03, 36.84], [4.62, 7.03, 35.19], [0.0, 4.85, 33.39], [2.22, 6.99, 30.78], [2.37, 4.78, 29.01], [0.04, 4.78, 27.37], [2.32, 2.69, 49.04], [0.0, 2.68, 47.4], [0.01, 0.5, 45.6], [2.31, 2.67, 42.98], [2.31, 0.49, 41.18], [4.62, 0.5, 39.52], [2.31, 2.67, 36.84], [4.62, 2.67, 35.19], [0.0, 0.5, 33.39], [2.41, 2.53, 30.71], [3.08, 0.38, 28.99], [0.6, 0.34, 27.28], [2.32, 20.12, 49.04], [0.0, 20.1, 47.4], [0.01, 17.92, 45.6], [2.31, 20.1, 42.98], [2.31, 17.92, 41.18], [4.62, 17.92, 39.52], [2.31, 20.1, 36.84], [4.62, 20.1, 35.19], [0.0, 17.92, 33.39], [2.28, 20.08, 30.75], [1.53, 17.94, 29.02], [4.0, 17.94, 27.33], [2.32, 15.76, 49.04], [0.0, 15.74, 47.4], [0.01, 13.57, 45.6], [2.31, 15.74, 42.98], [2.31, 13.56, 41.18], [4.62, 13.57, 39.52], [2.31, 15.74, 36.84], [4.62, 15.74, 35.19], [0.0, 13.57, 33.39], [2.27, 15.83, 30.78], [2.97, 13.67, 29.07], [0.54, 13.67, 27.4]], "relaxed_positions_A": [[1.59, 5.14, 6.96], [3.02, 1.51, 6.96], [4.58, 0.52, 7.8], [0.04, 4.15, 7.8], [2.34, 2.32, 7.63], [2.27, 5.95, 7.63], [1.04, 2.32, 7.58], [3.57, 5.95, 7.58], [2.93, 3.18, 8.42], [1.68, 6.81, 8.42], [3.96, 0.83, 9.71], [0.65, 4.46, 9.71], [2.32, 3.46, 10.41], [2.29, 7.09, 10.41], [0.0, 5.28, 10.45], [4.62, 1.65, 10.45], [3.34, 5.28, 10.42], [1.28, 1.65, 10.42], [0.64, 6.1, 11.2], [3.98, 2.47, 11.2], [1.67, 3.76, 12.4], [2.95, 0.13, 12.4], [4.62, 6.4, 13.16], [4.62, 2.77, 13.16], [2.31, 0.95, 13.16], [2.31, 4.58, 13.16], [1.02, 0.95, 13.16], [3.6, 4.58, 13.16], [2.95, 1.77, 13.92], [1.67, 5.4, 13.92], [3.97, 6.7, 15.12], [0.64, 3.07, 15.12], [2.31, 2.08, 15.88], [2.31, 5.71, 15.88], [4.62, 3.89, 15.88], [4.62, 0.26, 15.88], [3.33, 3.89, 15.88], [1.29, 0.26, 15.88], [0.64, 4.71, 16.63], [3.97, 1.08, 16.63], [1.67, 2.38, 17.83], [2.95, 6.01, 17.83], [4.62, 5.01, 18.59], [4.62, 1.38, 18.59], [2.31, 6.83, 18.59], [2.31, 3.2, 18.59], [1.02, 6.83, 18.59], [3.6, 3.2, 18.59], [2.95, 0.39, 19.35], [1.67, 4.02, 19.35], [3.98, 5.31, 20.55], [0.64, 1.68, 20.56], [2.3, 0.7, 21.35], [2.32, 4.33, 21.34], [0.0, 2.51, 21.31], [4.62, 6.14, 21.3], [3.34, 2.5, 21.33], [1.28, 6.14, 21.32], [0.65, 3.33, 22.05], [3.97, 6.97, 22.03], [1.68, 0.99, 23.35], [2.95, 4.63, 23.32], [0.03, 3.64, 23.97], [4.59, 21.78, 23.99], [2.35, 5.5, 24.09], [2.28, 1.86, 24.12], [1.05, 5.48, 24.12], [3.58, 1.84, 24.16], [3.0, 6.33, 24.77], [1.62, 2.69, 24.78], [1.59, 12.4, 6.96], [3.02, 8.77, 6.96], [4.58, 7.78, 7.8], [0.04, 11.41, 7.8], [2.34, 9.58, 7.63], [2.27, 13.21, 7.63], [1.04, 9.58, 7.58], [3.57, 13.21, 7.58], [2.93, 10.44, 8.42], [1.68, 14.07, 8.42], [3.96, 8.09, 9.71], [0.65, 11.72, 9.71], [2.32, 10.72, 10.41], [2.29, 14.35, 10.41], [0.0, 12.54, 10.45], [4.62, 8.91, 10.45], [3.34, 12.54, 10.42], [1.28, 8.91, 10.42], [0.64, 13.36, 11.2], [3.98, 9.73, 11.2], [1.67, 11.02, 12.4], [2.95, 7.39, 12.4], [4.62, 13.66, 13.16], [4.62, 10.03, 13.16], [2.31, 8.21, 13.16], [2.31, 11.84, 13.16], [1.02, 8.21, 13.16], [3.6, 11.84, 13.16], [2.95, 9.03, 13.92], [1.67, 12.66, 13.92], [3.97, 13.96, 15.12], [0.64, 10.33, 15.12], [2.31, 9.34, 15.88], [2.31, 12.97, 15.88], [4.62, 11.15, 15.88], [4.62, 7.52, 15.88], [3.33, 11.15, 15.88], [1.29, 7.52, 15.88], [0.64, 11.97, 16.63], [3.97, 8.34, 16.63], [1.67, 9.64, 17.83], [2.95, 13.27, 17.83], [4.62, 12.28, 18.59], [4.62, 8.64, 18.59], [2.31, 14.09, 18.59], [2.31, 10.46, 18.59], [1.02, 14.09, 18.59], [3.6, 10.46, 18.59], [2.95, 7.65, 19.35], [1.67, 11.28, 19.35], [3.98, 12.58, 20.55], [0.64, 8.94, 20.54], [2.3, 7.96, 21.32], [2.33, 11.59, 21.32], [0.0, 9.77, 21.29], [4.62, 13.4, 21.3], [3.34, 9.77, 21.31], [1.28, 13.4, 21.32], [0.66, 10.6, 22.02], [3.97, 14.22, 22.04], [1.67, 8.25, 23.3], [2.95, 11.87, 23.3], [0.04, 10.89, 23.93], [4.59, 7.27, 23.94], [2.34, 12.72, 24.08], [2.28, 9.11, 24.08], [1.04, 12.71, 24.11], [3.58, 9.1, 24.11], [3.0, 13.54, 24.78], [1.62, 9.93, 24.77], [1.59, 19.66, 6.96], [3.02, 16.03, 6.96], [4.58, 15.04, 7.8], [0.04, 18.67, 7.8], [2.34, 16.84, 7.63], [2.27, 20.47, 7.63], [1.04, 16.84, 7.58], [3.57, 20.47, 7.58], [2.93, 17.7, 8.42], [1.68, 21.33, 8.42], [3.96, 15.35, 9.71], [0.65, 18.98, 9.71], [2.32, 17.98, 10.41], [2.29, 21.61, 10.41], [0.0, 19.8, 10.45], [4.62, 16.17, 10.45], [3.34, 19.81, 10.42], [1.28, 16.17, 10.42], [0.64, 20.62, 11.2], [3.98, 16.99, 11.2], [1.67, 18.28, 12.4], [2.95, 14.65, 12.4], [4.62, 20.92, 13.16], [4.62, 17.29, 13.16], [2.31, 15.47, 13.16], [2.31, 19.1, 13.16], [1.02, 15.47, 13.16], [3.6, 19.1, 13.16], [2.95, 16.29, 13.92], [1.67, 19.92, 13.92], [3.97, 21.22, 15.12], [0.64, 17.59, 15.12], [2.31, 16.6, 15.88], [2.31, 20.23, 15.88], [4.62, 18.41, 15.88], [4.62, 14.78, 15.88], [3.33, 18.41, 15.88], [1.29, 14.78, 15.88], [0.64, 19.23, 16.63], [3.97, 15.6, 16.63], [1.67, 16.9, 17.83], [2.95, 20.53, 17.83], [4.62, 19.54, 18.59], [4.62, 15.91, 18.59], [2.31, 21.35, 18.59], [2.31, 17.72, 18.59], [1.02, 21.35, 18.59], [3.6, 17.72, 18.59], [2.95, 14.91, 19.35], [1.67, 18.54, 19.35], [3.98, 19.84, 20.56], [0.64, 16.21, 20.55], [2.3, 15.23, 21.33], [2.32, 18.85, 21.35], [0.0, 17.03, 21.31], [4.62, 20.66, 21.32], [3.34, 17.03, 21.33], [1.28, 20.66, 21.34], [0.65, 17.85, 22.06], [3.97, 21.48, 22.06], [1.68, 15.49, 23.32], [2.94, 19.12, 23.34], [0.03, 18.15, 23.98], [4.59, 14.51, 23.96], [2.34, 19.98, 24.13], [2.28, 16.34, 24.11], [1.04, 19.97, 24.17], [3.58, 16.33, 24.15], [3.01, 20.81, 24.8], [1.62, 17.16, 24.8], [2.32, 11.4, 49.04], [0.01, 11.38, 47.4], [0.01, 9.21, 45.6], [2.31, 11.38, 42.98], [2.31, 9.2, 41.18], [4.63, 9.21, 39.52], [2.31, 11.38, 36.84], [4.62, 11.38, 35.19], [0.01, 9.21, 33.39], [2.4, 11.46, 30.77], [1.96, 9.27, 29.07], [4.33, 9.23, 27.43], [2.32, 7.05, 49.04], [0.01, 7.03, 47.4], [0.01, 4.85, 45.6], [2.31, 7.02, 42.98], [2.31, 4.85, 41.18], [4.63, 4.85, 39.52], [2.31, 7.03, 36.84], [4.62, 7.03, 35.19], [0.01, 4.85, 33.39], [2.22, 7.0, 30.75], [2.3, 4.81, 28.98], [-0.01, 4.76, 27.34], [2.32, 2.69, 49.04], [0.01, 2.67, 47.4], [0.01, 0.49, 45.6], [2.31, 2.67, 42.98], [2.31, 0.49, 41.18], [4.63, 0.49, 39.52], [2.31, 2.67, 36.84], [4.62, 2.67, 35.19], [0.01, 0.49, 33.39], [2.42, 2.56, 30.7], [2.95, 0.43, 28.93], [0.52, 0.35, 27.26], [2.32, 20.11, 49.04], [0.01, 20.1, 47.4], [0.01, 17.92, 45.6], [2.31, 20.09, 42.98], [2.31, 17.92, 41.18], [4.63, 17.92, 39.52], [2.31, 20.1, 36.84], [4.62, 20.1, 35.19], [0.01, 17.92, 33.39], [2.31, 20.09, 30.71], [1.61, 17.97, 28.97], [4.05, 17.9, 27.3], [2.32, 15.76, 49.04], [0.01, 15.74, 47.4], [0.01, 13.56, 45.6], [2.31, 15.74, 42.98], [2.31, 13.56, 41.18], [4.63, 13.56, 39.52], [2.31, 15.74, 36.84], [4.62, 15.74, 35.19], [0.01, 13.56, 33.39], [2.29, 15.82, 30.74], [2.92, 13.66, 29.03], [0.51, 13.61, 27.38]], "largest_force_eV_per_A": 0.119}, "run_times": ["structure search with the learned potential PET-MAD and D3 (270 atoms): 1,960 s on 16 vCPUs (AMD EPYC).", "r²SCAN+rVV10 potentials and edges of a bulk crystal in our DFT code, 2 runs (6 to 10 atoms): 5 s each on 16 vCPUs (AMD EPYC).", "HSE06 band edges of a bulk crystal in our DFT code, 2 runs (6 to 10 atoms): 7 to 13 s each on 16 vCPUs (AMD EPYC).", "r²SCAN+rVV10 relaxation of a slab in our DFT code, 3 runs (60 to 270 atoms): 72 to 2,192 s each on 16 vCPUs (Intel Xeon).", "r²SCAN+rVV10 single point of a slab in our DFT code (270 atoms): 405 s on 60 vCPUs (Intel Xeon).", "r²SCAN+rVV10 single point of a slab in our DFT code, 2 runs (60 to 210 atoms): 142 to 274 s each on 16 vCPUs (Intel Xeon)."]}